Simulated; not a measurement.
{"material": "P-31c Ti₆O(0001) on F-43m CdSe(111)A", "family": "metals on semiconductors and insulators", "design": {"substrate": "CdSe F-43m", "film": "Ti6O", "fit": 1}, "method": "One abrupt interface between two stoichiometric slabs in vacuum, at 0 K, with the film strained to the substrate. Indices are on the axes of each space group's standard setting. Each crystal was relaxed beforehand in r²SCAN+rVV10 in VASP. The learned potential PET-MAD ranked its faces and endings, and with D3 chose the arrangement, and but for magnetic metals and some other magnets set the film's thinning and inner displacements and each slab's far face, which DFT holds as they are. r²SCAN+rVV10 in our DFT code (PAW, 480 eV, dipole correction) relaxed up to 6 Å on each side of the interface, and the same atoms of each slab alone, for up to three pairs of endings. The values are those of the pair with the highest work of separation less the cost of its two cuts, which is the potential's less what the bare slabs gain in DFT. Band edges are those of the unstrained bulk crystals in HSE06, plus any spin–orbit shift from r²SCAN in VASP, lined up by the atoms' potentials in each slab's middle, and followed to the interface along any field there.", "check_against_measurements": {"summary": "The barriers were compared with published measurements on 249 pairs, whatever face was measured and with a pair's two barriers related by its measured gap, and were 0.45 eV off for electrons and 0.53 for holes (root mean square), with the largest misses on wide gaps. Their differences between two substrates under one metal beat predicting none, though for electrons only narrowly without the gaps of over 5 eV, but those between two metals on one substrate didn't: they were 0.44 eV off against 0.38, though 70% of those measured at 0.2 eV or more had the right sign. The works were compared with those of 62 pairs, mostly from liquid drops on ceramics or glass and then raised by 28% (the median by which the solid metals' calculated surface energies exceed their liquids' measured surface tensions), and were 0.76 J/m² too high on average, most of all on nitrides, SiC and diamond, and their differences were worse than predicting none (1.04 against 0.54 J/m²). The dipole is unchecked. Where two metals' barriers were calculated to differ by 0.65 eV or more, the measured difference was typically a third of that, so a ranking of metals is the calculation's, and may not hold in real contacts. The 25 electron barriers that were calculated at 0.6 eV or less, with 1.5 eV or more for holes, were 0.5 eV too low on average. About a fifth of the library was added after this comparison: most of its magnets, ordered alloys and semimetals, every crystal of over 24 atoms, and those with Pr, Nd or a noble gas. Eleven electron barriers with those metals, seven of them Cr's, were then 0.77 eV off, or 0.43 without Cr on BN, which was 2.2 eV too low. Three more were stopped unfinished.", "properties": {"electron barrier": {"bar": "missed, with an error in a change of substrate of 0.63 eV, against a bar of 0.40 and 1.31 for predicting no change", "least_change_taken_as_resolved": "0.65 eV"}, "hole barrier": {"bar": "missed, with an error in a change of substrate of 0.80 eV, against a bar of 0.40 and 1.71 for predicting no change", "least_change_taken_as_resolved": "0.8 eV"}}, "failed": {"a barrier's change between two metals on one substrate": "an error of 0.44 eV, against a bar of 0.40 and 0.38 for predicting no change", "work of separation": "an error in a change of 1.04 J/m², against a bar of 0.45 and 0.54 for predicting no change"}}, "known_limit": "Against measurements of liquid metals on crystals with a gap, this method's works of separation did worse than predicting no change. They are those of ideal, clean faces, and can be many times the measured ones, above all on diamond, SiC and nitrides. Our DFT code often warns that a k-mesh, which is shifted off Γ, lacks the crystal's symmetry. For 107 bulk crystals with that warning, the HSE06 gaps were within 0.1 eV of VASP's. Its effect on the slabs is untested.", "warnings": ["Nothing tests how far the two crystals would react in time, or whether this interface could be grown. Other faces, endings or oxygen contents can give very different values."], "caution": "Some of these results are doubtful; see the notes after them.", "substrate": {"formula": "CdSe", "space_group": "F-43m", "lattice_lengths_A": [6.111, 6.111, 6.111], "face": "(111)A", "cells_in_the_ending": 4, "outer_planes_before_relaxing": "Cd₃, Se₄ at 0.9 Å", "on_the_relaxed_bare_face": "each element's outermost atom lies at a depth of 0.0 Å for Cd and 0.0 Å for Se", "hse06_gap_eV": 1.39, "r2scan_rvv10_gap_without_spin_orbit_coupling_eV": 1.01, "spin_orbit_coupling_included": true, "bare_ionisation_energy_eV": 5.53, "bare_electron_affinity_eV": 4.14}, "film": {"formula": "Ti6O", "space_group": "P-31c", "lattice_lengths_A": [5.097, 5.097, 9.437], "face": "(0001)", "cells_in_the_ending": 1, "outer_planes_before_relaxing": "Ti₃, Ti₃ at 2.2 Å", "on_the_relaxed_bare_face": "each element's outermost atom lies at a depth of 0.0 Å for Ti and 3.5 Å for O", "note": "The lattice lengths are the unstrained crystal's, and the bare levels the strained film's.", "bare_work_function_eV": 4.8}, "fit": "3 cells of Ti₆O(0001) on 4 of CdSe(111)A, with [01-10] along [10-1], in 64.7 Å² and 119 atoms; the film is strained by −2.1% and −2.1% in the plane and +1.1% along its normal", "values": {"electron_barrier_eV": -0.49, "hole_barrier_eV": 1.88, "work_of_separation_J_per_m2": 2.45, "shortest_distance_across_A": 2.42, "interface_dipole_eV": 1.15}, "standard_errors": {"electron_barrier_eV": 0.49, "hole_barrier_eV": 0.49, "interface_dipole_eV": 0.49}, "definitions": {"electron_barrier_eV": "The substrate's conduction edge less the Fermi level.", "hole_barrier_eV": "The Fermi level less the substrate's valence edge.", "work_of_separation_J_per_m2": "The energy to part the interface into two relaxed slabs, with the film still strained.", "shortest_distance_across_A": "The shortest distance between an atom of the substrate and one of the film.", "interface_dipole_eV": "How far joining raises the film's levels against the substrate's, from where a common vacuum level puts them.", "standard_errors": "Rough allowances for tied endings, a field in a slab, charge in r²SCAN's bands or a semimetal's gap on the k-mesh. They aren't statistical, and leave out the method's own error."}, "search": ["the learned potential PET-MAD, with D3's dispersion, relaxed 64 placings of 4 pairs of endings, and has a work of separation of 2.59 J/m² for this one", "CdSe(111)A is made neutral by a partly filled outer plane, and ends, before relaxing and in 4 cells of its face, in Cd₃, Se₄ at 0.9 Å", "Ti₆O ends, before relaxing and in one cell of its face, in Ti₃, Ti₃ at 2.2 Å"], "other_endings": ["in the same DFT with CdSe ending in Se, Cd₄ at 2.6 Å, which ranks 0.52 J/m² behind: electron barrier 0.39 eV, hole barrier 1.00 eV, dipole −0.35 eV and work of separation 2.04 J/m², with a bare ionisation energy of 6.15 eV for CdSe and Ti–Se nearest across (its joined cell's furthest atom, of Se, moved 2.81 Å; less sure, for a rearranged joined cell and a rearranged bare slab)", "in the same DFT with CdSe ending in Se, Cd₄ at 2.6 Å and Ti₆O ending in O, Ti₃ at 1.2 Å, which ranks 1.31 J/m² behind: electron barrier 0.38 eV, hole barrier 1.01 eV, dipole −0.98 eV and work of separation 1.27 J/m², with a bare ionisation energy of 6.15 eV for CdSe, a bare work function of 4.16 eV for Ti₆O and Ti–Se nearest across (its joined cell's furthest atom, of Se, moved 2.47 Å; less sure, for a rearranged joined cell and a rearranged bare slab)"], "bonding": "shortest distance across 2.42 Å (Ti–Se, the film's atom first); contacts within 1.17 times their covalent radii and 0.7 Å of both atoms' shortest: Ti–Se 20.1 per nm² at 2.42–2.98 Å, Ti–Cd 12.4 per nm² at 2.77–3.34 Å", "structure": {"cell_A": [[8.642, 0.0, 0.0], [-4.321, 7.484, 0.0], [0.0, 0.0, 50.4]], "symbols": "Cd Se Se Se Se Cd Cd Cd Cd Se Se Se Se Cd Cd Cd Cd Se Se Se Se Cd Cd Cd Cd Se Se Se Se Cd Cd Cd Cd Se Se Se Se Cd Cd Cd Cd Se Se Se Se Cd Cd Cd Cd Se Se Se Se Cd Cd Cd O Ti Ti Ti Ti Ti Ti O Ti Ti Ti Ti Ti Ti O Ti Ti Ti Ti Ti Ti O Ti Ti Ti Ti Ti Ti O Ti Ti Ti Ti Ti Ti O Ti Ti Ti Ti Ti Ti O Ti Ti Ti Ti Ti Ti O Ti Ti Ti Ti Ti Ti O Ti Ti Ti Ti Ti Ti", "substrate_atoms": 56, "positions_from_the_learned_potential_A": [[6.51, 1.25, 6.77], [2.17, 6.33, 7.79], [4.42, 2.44, 7.79], [-2.16, 6.24, 7.58], [-0.07, 2.45, 7.81], [-4.14, 7.38, 8.78], [-2.15, 3.95, 8.78], [-0.17, 7.38, 8.77], [2.19, 3.74, 8.48], [-4.32, 7.48, 11.4], [-2.16, 3.75, 11.4], [-0.0, 7.48, 11.39], [2.16, 3.74, 11.2], [2.16, 1.25, 12.21], [0.0, 4.99, 12.21], [6.48, 1.25, 12.21], [4.32, 4.99, 12.21], [2.16, 1.25, 14.86], [0.0, 4.99, 14.86], [6.48, 1.25, 14.86], [4.32, 4.99, 14.86], [4.32, 2.49, 15.74], [2.16, 6.24, 15.74], [0.0, 2.49, 15.74], [-2.16, 6.24, 15.74], [4.32, 2.49, 18.39], [2.16, 6.24, 18.39], [0.0, 2.49, 18.39], [-2.16, 6.24, 18.39], [-2.16, 3.74, 19.27], [0.0, -0.0, 19.27], [2.16, 3.74, 19.27], [-0.0, 7.48, 19.27], [-2.16, 3.74, 21.91], [0.0, -0.0, 21.91], [2.16, 3.74, 21.91], [-0.0, 7.48, 21.91], [0.0, 4.99, 22.8], [2.16, 1.25, 22.8], [4.32, 4.99, 22.8], [6.48, 1.25, 22.8], [0.07, 4.71, 25.57], [2.35, 1.24, 25.44], [4.29, 5.05, 25.51], [6.39, 1.25, 25.46], [2.06, 6.27, 26.35], [4.36, 2.62, 26.6], [-2.04, 6.18, 26.29], [0.05, 2.08, 26.35], [1.32, 7.04, 28.97], [2.5, 3.71, 28.83], [0.16, 1.12, 29.0], [5.87, 3.16, 28.95], [4.79, 5.78, 28.46], [2.86, 0.3, 28.48], [-0.4, 4.71, 28.42], [3.99, 6.23, 43.63], [2.59, 5.41, 42.61], [8.31, 0.37, 42.61], [5.4, 5.42, 42.61], [-1.78, 4.56, 40.36], [5.43, 2.08, 40.36], [4.0, 4.56, 40.36], [5.43, 3.74, 39.13], [5.44, 5.38, 37.88], [4.01, 2.92, 37.89], [6.86, 2.91, 37.88], [3.99, 4.58, 35.6], [-3.22, 7.05, 35.62], [2.57, 7.06, 35.6], [3.99, 6.25, 34.37], [2.6, 5.41, 33.09], [8.35, 0.46, 33.17], [5.4, 5.43, 33.14], [-1.81, 4.63, 30.9], [5.36, 1.82, 30.9], [4.05, 4.44, 30.81], [3.99, 1.24, 43.63], [2.59, 0.42, 42.61], [3.99, 2.87, 42.61], [5.4, 0.43, 42.61], [2.54, 7.06, 40.36], [1.11, 4.58, 40.36], [-0.32, 7.06, 40.36], [1.11, 6.23, 39.13], [5.44, 0.39, 37.88], [-0.32, 5.41, 37.89], [2.54, 5.41, 37.88], [-0.34, 7.08, 35.62], [5.41, 2.06, 35.61], [2.55, 2.07, 35.6], [4.0, 1.24, 34.37], [2.58, 0.41, 33.15], [3.97, 2.85, 33.09], [5.45, 0.34, 33.16], [2.84, 7.1, 30.85], [1.15, 4.73, 30.8], [-0.37, 7.04, 30.94], [-0.33, 3.74, 43.63], [6.91, 2.92, 42.61], [-0.33, 5.36, 42.61], [1.08, 2.92, 42.61], [2.54, 2.07, 40.36], [-3.21, 7.07, 40.36], [-0.32, 2.07, 40.36], [1.11, 1.24, 39.13], [1.11, 2.89, 37.88], [8.33, 0.42, 37.89], [2.54, 0.42, 37.88], [-0.33, 2.1, 35.62], [1.1, 4.57, 35.61], [-1.76, 4.58, 35.62], [-0.34, 3.74, 34.38], [6.8, 2.94, 33.19], [-0.35, 5.36, 33.14], [1.1, 2.96, 33.11], [2.39, 2.04, 30.77], [-3.17, 7.06, 30.92], [-0.5, 2.31, 30.97]], "relaxed_positions_A": [[6.51, 1.25, 6.77], [2.17, 6.33, 7.79], [4.42, 2.44, 7.79], [-2.16, 6.24, 7.58], [-0.07, 2.45, 7.81], [-4.14, 7.38, 8.78], [-2.15, 3.95, 8.78], [-0.17, 7.38, 8.77], [2.19, 3.74, 8.48], [-4.32, 7.48, 11.4], [-2.16, 3.75, 11.4], [-0.0, 7.48, 11.39], [2.16, 3.74, 11.2], [2.16, 1.25, 12.21], [0.0, 4.99, 12.21], [6.48, 1.25, 12.21], [4.32, 4.99, 12.21], [2.16, 1.25, 14.86], [0.0, 4.99, 14.86], [6.48, 1.25, 14.86], [4.32, 4.99, 14.86], [4.32, 2.49, 15.74], [2.16, 6.24, 15.74], [0.0, 2.49, 15.74], [-2.16, 6.24, 15.74], [4.32, 2.49, 18.39], [2.16, 6.24, 18.39], [0.0, 2.49, 18.39], [-2.16, 6.24, 18.39], [-2.16, 3.74, 19.27], [0.0, 0.0, 19.27], [2.16, 3.74, 19.27], [0.0, 7.48, 19.27], [-2.16, 3.74, 21.91], [0.0, 0.0, 21.91], [2.16, 3.74, 21.91], [0.0, 7.48, 21.91], [0.0, 4.99, 22.8], [2.16, 1.25, 22.8], [4.32, 4.99, 22.8], [6.48, 1.25, 22.8], [0.09, 4.68, 25.49], [2.37, 1.21, 25.41], [4.29, 5.05, 25.48], [6.39, 1.26, 25.46], [2.06, 6.25, 26.33], [4.33, 2.62, 26.61], [-2.02, 6.14, 26.3], [0.08, 2.07, 26.33], [1.34, 6.98, 28.97], [2.54, 3.7, 28.82], [0.2, 1.12, 28.99], [5.89, 3.11, 28.97], [4.82, 5.76, 28.49], [2.89, 0.25, 28.52], [-0.39, 4.67, 28.44], [3.98, 6.24, 43.67], [2.57, 5.43, 42.64], [8.3, 0.39, 42.64], [5.39, 5.43, 42.64], [-1.79, 4.58, 40.4], [5.42, 2.09, 40.39], [3.99, 4.58, 40.39], [5.42, 3.75, 39.17], [5.42, 5.4, 37.92], [3.99, 2.93, 37.92], [6.84, 2.93, 37.92], [3.98, 4.58, 35.63], [-3.22, 7.06, 35.66], [2.57, 7.07, 35.65], [3.99, 6.26, 34.4], [2.6, 5.45, 33.11], [8.36, 0.48, 33.17], [5.39, 5.44, 33.15], [-1.81, 4.64, 30.92], [5.33, 1.87, 30.97], [4.05, 4.42, 30.86], [3.98, 1.25, 43.67], [2.57, 0.44, 42.64], [3.98, 2.88, 42.64], [5.39, 0.44, 42.64], [2.53, 7.07, 40.4], [1.1, 4.59, 40.39], [-0.33, 7.07, 40.39], [1.1, 6.24, 39.17], [5.42, 0.41, 37.92], [-0.33, 5.42, 37.92], [2.52, 5.42, 37.92], [-0.35, 7.08, 35.66], [5.4, 2.08, 35.65], [2.54, 2.08, 35.64], [3.99, 1.24, 34.41], [2.58, 0.43, 33.15], [3.95, 2.86, 33.13], [5.44, 0.36, 33.18], [2.79, 7.13, 30.92], [1.17, 4.74, 30.84], [-0.36, 7.06, 30.99], [-0.34, 3.75, 43.67], [6.89, 2.93, 42.64], [-0.34, 5.37, 42.64], [1.06, 2.94, 42.64], [2.53, 2.08, 40.4], [-3.22, 7.08, 40.39], [-0.33, 2.08, 40.39], [1.1, 1.25, 39.17], [1.1, 2.9, 37.92], [8.31, 0.43, 37.92], [2.52, 0.43, 37.92], [-0.34, 2.11, 35.65], [1.1, 4.59, 35.63], [-1.76, 4.59, 35.66], [-0.35, 3.74, 34.4], [6.8, 2.96, 33.18], [-0.36, 5.36, 33.13], [1.09, 2.97, 33.11], [2.38, 2.03, 30.82], [-3.2, 7.05, 30.97], [-0.49, 2.32, 30.98]], "largest_force_eV_per_A": 0.031}, "notes_on_the_results": {"warnings": ["CdSe's bare levels, and so the dipole, are those of its partly filled plane, and may be far from a real surface's. So may the line-up, where the crystals hardly bond.", "The Fermi level has reached r²SCAN's own conduction band, whose carriers hold it back, so the barriers are less sure. The edges are read just behind the relaxed atoms.", "A negative barrier's size isn't reliable, since the edges were corrected after the charge had settled, and the k-mesh misses the band's extremum. It means that there is little or no barrier, and that the other is about the gap.", "The joined cell has rearranged, moving an atom of Se in CdSe by 3.1 Å, and another search could end elsewhere."]}, "run_times": ["structure search with the learned potential PET-MAD and D3 (119 atoms): 409 s on 16 vCPUs (AMD EPYC).", "r²SCAN+rVV10 potentials and edges of a bulk crystal in our DFT code (2 atoms): 6 s on 16 vCPUs (Intel Xeon).", "HSE06 band edges of a bulk crystal in our DFT code (2 atoms): 11 s on 16 vCPUs (Intel Xeon).", "r²SCAN+rVV10 relaxation of a slab in our DFT code, 7 runs (56 to 119 atoms): 32 to 511 s each on 16 vCPUs (AMD EPYC, Intel Xeon).", "r²SCAN+rVV10 single point of a slab in our DFT code, 7 runs (56 to 119 atoms): 70 to 423 s each on 16 vCPUs (AMD EPYC, Intel Xeon)."]}